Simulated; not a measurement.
{"series": "Wet etching by HF with H₃PO₄, with 3 further water molecules: Si(OSiH₃)₂R–OSiH₃", "what_changes": "the group R on the centre", "about": "These values are gathered from the members' own records, and the series may have further members that aren't given here. A pair of members is compared in the methods that have both. The methods disagree on it if two put it in opposite orders, each by more than any stated margin, and it's otherwise too close to tell if one is within that margin. Signs are counted likewise. A percentage is null where the mean size is within the margin. Agreement between methods doesn't show that they're right.", "quantities": [{"quantity": "the free-energy barrier at 25 °C, in kJ/mol, as the largest rise from the separate reactants, their complex or an intermediate", "methods_and_checks": ["Each cluster is a free molecule, whose name gives the bond that breaks after a dash, or as atoms 1 and 2 of its SMILES, and one step's rate isn't a film's etch rate. The functionals' values are def2-TZVPD single points by PySCF 2.15.1, in SMD water unless another continuum is named, on B3LYP-D4's structures, which a learned potential proposed, and with B3LYP-D4's vibrations. Any CCSD(T) is Psi4 1.11's DLPNO, with MP2's correction to the basis limit and ωB97M-V's solvation. The separate reactants are the cluster alone, and the etchant with its waters, each at 1 mol/L but for water, which is pure. Every method's barrier is along the path whose top is the lowest found by ωB97M-V, though it may start from a minimum beside that path, and every method's highest free energy is on that same path, which needn't be the lowest by the other methods. These calculations missed their check against measurements. ωB97M-V's barriers are 13 kJ/mol (17%) off on average for molecules in water, and order 49 of 53 clearly different pairs rightly, but its differences are about as far off as the measured ones are large. Against films' etch rates it's 27 kJ/mol (30%) off for Si, Ge and their compounds, and 44 (54%) too low for metals' oxides. It orders only 24 of 35 clear pairs of films rightly, and wrongly makes nitride faster than silica in dilute HF, and Ge slower than Si in H₂O₂.", "The etchant's parts start together, and the cost of bringing them together from a dilute bath is left out."], "members": [{"member": "Si(OSiH₃)₂F–OSiH₃", "note": "Associative. Its zero leaves out the coming together of HF and H₃PO₄ from a dilute bath, whose free energy is +3 kJ/mol by ωB97M-V at 1 mol/L, from three waters round each.", "ωB97M-V": 60.0, "PBE0-D3(BJ)": 64.4, "r²SCAN-D4": 55.6, "LC-ωPBE-D3(BJ)": 62.5, "ωB97M-V in C-PCM": 71.3}, {"member": "Si(OSiH₃)₂(CH₃)–OSiH₃", "note": "Associative. Its zero leaves out the coming together of HF and H₃PO₄ from a dilute bath, whose free energy is +3 kJ/mol by ωB97M-V at 1 mol/L, from three waters round each.", "ωB97M-V": 74.4, "PBE0-D3(BJ)": 81.2, "r²SCAN-D4": 73.3, "LC-ωPBE-D3(BJ)": 75.8, "ωB97M-V in C-PCM": 83.4}], "agreement": {"margin": 4.0, "all methods": {"on_each_member's_sign": {"agree": 2, "disagree": 0}, "on_each_pair's_order": {"agree": 1, "disagree": 0}}, "PBE0-D3(BJ) against ωB97M-V": {"on_each_member's_sign": {"agree": 2, "disagree": 0}, "on_each_pair's_order": {"agree": 1, "disagree": 0}, "mean_difference": 5.6, "mean_absolute_difference_as_percent_of_the_mean_size": 8.3, "mean_absolute_difference_in_changes_between_members_as_percent_of_their_mean_size": 16.7}, "r²SCAN-D4 against ωB97M-V": {"on_each_member's_sign": {"agree": 2, "disagree": 0}, "on_each_pair's_order": {"agree": 1, "disagree": 0}, "mean_difference": -2.75, "mean_absolute_difference_as_percent_of_the_mean_size": 4.1, "mean_absolute_difference_in_changes_between_members_as_percent_of_their_mean_size": 22.9}, "LC-ωPBE-D3(BJ) against ωB97M-V": {"on_each_member's_sign": {"agree": 2, "disagree": 0}, "on_each_pair's_order": {"agree": 1, "disagree": 0}, "mean_difference": 1.95, "mean_absolute_difference_as_percent_of_the_mean_size": 2.9, "mean_absolute_difference_in_changes_between_members_as_percent_of_their_mean_size": 7.6}, "ωB97M-V in C-PCM against ωB97M-V": {"on_each_member's_sign": {"agree": 2, "disagree": 0}, "on_each_pair's_order": {"agree": 1, "disagree": 0}, "mean_difference": 10.1, "mean_absolute_difference_as_percent_of_the_mean_size": 15.1, "mean_absolute_difference_in_changes_between_members_as_percent_of_their_mean_size": 16.0}}}, {"quantity": "the path's highest free energy above the separate reactants at 25 °C, in kJ/mol", "methods_and_checks": ["Each cluster is a free molecule, whose name gives the bond that breaks after a dash, or as atoms 1 and 2 of its SMILES, and one step's rate isn't a film's etch rate. The functionals' values are def2-TZVPD single points by PySCF 2.15.1, in SMD water unless another continuum is named, on B3LYP-D4's structures, which a learned potential proposed, and with B3LYP-D4's vibrations. Any CCSD(T) is Psi4 1.11's DLPNO, with MP2's correction to the basis limit and ωB97M-V's solvation. The separate reactants are the cluster alone, and the etchant with its waters, each at 1 mol/L but for water, which is pure. Every method's barrier is along the path whose top is the lowest found by ωB97M-V, though it may start from a minimum beside that path, and every method's highest free energy is on that same path, which needn't be the lowest by the other methods. These calculations missed their check against measurements. ωB97M-V's barriers are 13 kJ/mol (17%) off on average for molecules in water, and order 49 of 53 clearly different pairs rightly, but its differences are about as far off as the measured ones are large. Against films' etch rates it's 27 kJ/mol (30%) off for Si, Ge and their compounds, and 44 (54%) too low for metals' oxides. It orders only 24 of 35 clear pairs of films rightly, and wrongly makes nitride faster than silica in dilute HF, and Ge slower than Si in H₂O₂.", "The etchant's parts start together, and the cost of bringing them together from a dilute bath is left out."], "members": [{"member": "Si(OSiH₃)₂F–OSiH₃", "ωB97M-V": 60.0, "PBE0-D3(BJ)": 64.4, "r²SCAN-D4": 55.6, "LC-ωPBE-D3(BJ)": 62.5, "ωB97M-V in C-PCM": 71.3}, {"member": "Si(OSiH₃)₂(CH₃)–OSiH₃", "ωB97M-V": 74.4, "PBE0-D3(BJ)": 81.2, "r²SCAN-D4": 73.3, "LC-ωPBE-D3(BJ)": 75.8, "ωB97M-V in C-PCM": 83.4}], "agreement": {"margin": 4.0, "all methods": {"on_each_member's_sign": {"agree": 2, "disagree": 0}, "on_each_pair's_order": {"agree": 1, "disagree": 0}}, "PBE0-D3(BJ) against ωB97M-V": {"on_each_member's_sign": {"agree": 2, "disagree": 0}, "on_each_pair's_order": {"agree": 1, "disagree": 0}, "mean_difference": 5.6, "mean_absolute_difference_as_percent_of_the_mean_size": 8.3, "mean_absolute_difference_in_changes_between_members_as_percent_of_their_mean_size": 16.7}, "r²SCAN-D4 against ωB97M-V": {"on_each_member's_sign": {"agree": 2, "disagree": 0}, "on_each_pair's_order": {"agree": 1, "disagree": 0}, "mean_difference": -2.75, "mean_absolute_difference_as_percent_of_the_mean_size": 4.1, "mean_absolute_difference_in_changes_between_members_as_percent_of_their_mean_size": 22.9}, "LC-ωPBE-D3(BJ) against ωB97M-V": {"on_each_member's_sign": {"agree": 2, "disagree": 0}, "on_each_pair's_order": {"agree": 1, "disagree": 0}, "mean_difference": 1.95, "mean_absolute_difference_as_percent_of_the_mean_size": 2.9, "mean_absolute_difference_in_changes_between_members_as_percent_of_their_mean_size": 7.6}, "ωB97M-V in C-PCM against ωB97M-V": {"on_each_member's_sign": {"agree": 2, "disagree": 0}, "on_each_pair's_order": {"agree": 1, "disagree": 0}, "mean_difference": 10.1, "mean_absolute_difference_as_percent_of_the_mean_size": 15.1, "mean_absolute_difference_in_changes_between_members_as_percent_of_their_mean_size": 16.0}}}]}